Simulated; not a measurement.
{"material": "R-3 NiTiO₃(0001) on R-3m Bi₂Se₃(0001)", "family": "junctions of semiconductors and insulators", "design": {"substrate": "Bi2Se3", "film": "NiTiO3", "fit": 1}, "method": "One abrupt interface between two stoichiometric slabs in vacuum, at 0 K, with the film strained to the substrate. Indices are on the axes of each space group's standard setting. Each crystal was relaxed beforehand in r²SCAN+rVV10 in VASP. The learned potential PET-MAD ranked its faces and endings, and with D3 chose the arrangement, and but for magnetic metals and some other magnets set the film's thinning and inner displacements and each slab's far face, which DFT holds as they are. r²SCAN+rVV10 in our DFT code (PAW, 480 eV, dipole correction) relaxed up to 6 Å on each side of the interface, and the same atoms of each slab alone, for up to three pairs of endings. The values are those of the pair with the highest work of separation less the cost of its two cuts, which is the potential's less what the bare slabs gain in DFT. Band edges are those of the unstrained bulk crystals in HSE06, plus any spin–orbit shift, lined up by the atoms' potentials in each slab's middle, and followed to the interface along any field there. The spin–orbit shifts of Bi₂Se₃ are HSE06's own, on that build. They're how far the whole zone's edges move, against the mean potential, when the coupling is turned on.", "check_against_measurements": {"summary": "The valence offsets were compared with published measurements on 103 pairs, whatever face was measured, and the conduction offsets on 40, many of them derived from measured gaps. They were 0.91 and 0.93 eV off (root mean square). Half of the valence offsets were within 0.38 eV, but 19 missed by over 1 eV, and the worst by 3.9 eV. Sorted afterwards, those with a face that is said to be made neutral by a partly filled plane, or with a warning of a field, did no better than predicting no change, and those with a gap of over 6 eV were about 1.2 eV off. The work and the dipole are unchecked. About a fifth of the library was added after this comparison: most of its magnets, ordered alloys and semimetals, every crystal of over 24 atoms, and those with Pr, Nd or a noble gas.", "properties": {"valence offset": {"bar": "missed, with a mean error in a change of 0.92 eV, against a bar of 0.35 and 1.76 for predicting no change", "least_change_taken_as_resolved": "0.95 eV"}, "conduction offset": {"bar": "missed, with a mean error in a change of 0.70 eV, against a bar of 0.35 and 1.42 for predicting no change", "least_change_taken_as_resolved": "0.95 eV"}}}, "known_limit": "Our DFT code often warns that a k-mesh, which is shifted off Γ, lacks the crystal's symmetry. For 107 bulk crystals with that warning, the HSE06 gaps were within 0.1 eV of VASP's. Its effect on the slabs is untested.", "warnings": ["HSE06 can miss a magnet's gap by over 1 eV. It makes those of iron(III)'s and chromium(III)'s oxides too wide, and those of manganese(II)'s compounds too narrow.", "Nothing tests how far the two crystals would react in time, or whether this interface could be grown. Other faces, endings or oxygen contents can give very different values."], "caution": "Some of these results are doubtful; see the notes after them.", "substrate": {"formula": "Bi2Se3", "space_group": "R-3m", "lattice_lengths_A": [4.148, 4.148, 29.205], "face": "(0001)", "cells_in_the_ending": 1, "outer_planes_before_relaxing": "Se, Bi at 1.6 Å", "on_the_relaxed_bare_face": "each element's outermost atom lies at a depth of 0.0 Å for Se and 1.6 Å for Bi", "hse06_gap_eV": null, "r2scan_rvv10_gap_without_spin_orbit_coupling_eV": 0.57, "spin_orbit_coupling_included": true, "bare_ionisation_energy_eV": null, "bare_electron_affinity_eV": null}, "film": {"formula": "NiTiO3", "space_group": "R-3", "lattice_lengths_A": [5.018, 5.018, 13.658], "face": "(0001)", "cells_in_the_ending": 1, "outer_planes_before_relaxing": "Ni, O₃ at 0.9 Å, Ti at 1.7 Å, Ti at 2.4 Å", "on_the_relaxed_bare_face": "each element's outermost atom lies at a depth of 0.0 Å for Ni, 0.6 Å for O and 1.4 Å for Ti", "note": "The lattice lengths are the unstrained crystal's, and the bare levels the strained film's.", "hse06_gap_eV": 4.16, "r2scan_rvv10_gap_without_spin_orbit_coupling_eV": 2.34, "spin_orbit_coupling_included": false, "bare_ionisation_energy_eV": 6.18, "bare_electron_affinity_eV": 2.02}, "fit": "3 cells of NiTiO₃(0001) on 4 of Bi₂Se₃(0001), with [01-10] along [1-210], in 59.6 Å² and 180 atoms; the film is strained by −4.6% and −4.6% in the plane and +3.9% along its normal", "values": {"valence_offset_eV": null, "conduction_offset_eV": null, "work_of_separation_J_per_m2": 0.55, "shortest_distance_across_A": 2.63, "interface_dipole_eV": 0.09, "alignment": null}, "standard_errors": {"valence_offset_eV": null, "conduction_offset_eV": null, "interface_dipole_eV": 0.2}, "definitions": {"valence_offset_eV": "The film's valence edge less the substrate's.", "conduction_offset_eV": "The film's conduction edge less the substrate's.", "work_of_separation_J_per_m2": "The energy to part the interface into two relaxed slabs, with the film still strained.", "shortest_distance_across_A": "The shortest distance between an atom of the substrate and one of the film.", "interface_dipole_eV": "How far joining raises the film's levels against the substrate's, from where a common vacuum level puts them.", "standard_errors": "Rough allowances for tied endings, a field in a slab, charge in r²SCAN's bands or a semimetal's gap on the k-mesh. They aren't statistical, and leave out the method's own error."}, "search": ["the learned potential PET-MAD, with D3's dispersion, relaxed 32 placings, and has a work of separation of 0.70 J/m² for this one", "Bi₂Se₃ ends, before relaxing and in one cell of its face, in Se, Bi at 1.6 Å", "NiTiO₃ ends, before relaxing and in one cell of its face, in Ni, O₃ at 0.9 Å, Ti at 1.7 Å, Ti at 2.4 Å", "the potential has no spin, and was given Mg in place of Ni"], "other_endings": [], "bonding": "shortest distance across 2.63 Å (Ni–Se, the film's atom first); contacts within 1.17 times their covalent radii and 0.7 Å of both atoms' shortest: Ni–Se 5.0 per nm² at 2.63–2.68 Å", "magnetism": ["bulk NiTiO₃ is antiferromagnetic, with 1.6 µB on Ni, which came lowest from 8 collinear starts in VASP's r²SCAN before it was relaxed, by 3 meV for each magnetic atom; longer and non-collinear orders weren't tried, and the real crystal's may differ", "in our DFT code's spheres, which differ from VASP's, its magnetic atoms nearest the interface have 1.5 µB on Ni, against 1.5 µB on Ni at the bare face; inside the slab they have 1.6 µB on Ni", "NiTiO₃'s cells are counted as magnetic ones, and its slab's moments needn't cancel", "with spins started as in the bulk, the joined cell has 0.0 µB, and its parts 0.0"], "moments_of_the_structures_atoms_bohr_magnetons": [-0.0, -0.0, -0.0, -0.0, -0.0, -0.0, -0.0, -0.0, -0.0, 0.0, -0.0, -0.0, 0.0, -0.0, 0.01, -0.0, -0.0, -0.0, -0.0, 0.0, -0.0, -0.0, -0.0, -0.0, 0.0, -0.0, -0.0, 0.0, -0.0, 0.0, -0.0, -0.0, -0.0, -0.0, 0.0, -0.0, -0.0, -0.0, -0.0, 0.0, -0.0, -0.0, 0.0, -0.0, 0.0, -0.0, -0.0, -0.0, -0.0, 0.0, -0.0, -0.0, -0.0, -0.0, 0.0, -0.0, -0.0, 0.0, -0.0, 0.0, 1.5, 0.08, 0.08, 0.08, 0.01, -0.04, -0.07, -0.07, -0.07, -1.59, -1.61, -0.07, -0.07, -0.07, -0.04, 0.05, 0.07, 0.07, 0.07, 1.6, 1.6, 0.07, 0.07, 0.07, 0.05, -0.05, -0.07, -0.07, -0.07, -1.61, -1.58, -0.07, -0.07, -0.07, -0.05, 0.01, 0.08, 0.08, 0.08, 1.47, 1.5, 0.08, 0.08, 0.08, 0.01, -0.04, -0.07, -0.07, -0.07, -1.59, -1.61, -0.07, -0.07, -0.07, -0.04, 0.05, 0.07, 0.07, 0.07, 1.6, 1.6, 0.07, 0.07, 0.07, 0.05, -0.05, -0.07, -0.07, -0.07, -1.61, -1.58, -0.07, -0.07, -0.07, -0.05, 0.01, 0.08, 0.08, 0.08, 1.47, 1.5, 0.08, 0.08, 0.08, 0.01, -0.04, -0.07, -0.07, -0.07, -1.59, -1.61, -0.07, -0.07, -0.07, -0.04, 0.05, 0.07, 0.07, 0.07, 1.6, 1.6, 0.07, 0.07, 0.07, 0.05, -0.05, -0.07, -0.07, -0.07, -1.61, -1.58, -0.07, -0.07, -0.07, -0.05, 0.01, 0.08, 0.08, 0.08, 1.47], "structure": {"cell_A": [[8.295, 0.0, 0.0], [-4.148, 7.184, 0.0], [0.0, 0.0, 60.48]], "symbols": "Se Bi Se Bi Se Se Bi Se Bi Se Se Bi Se Bi Se Se Bi Se Bi Se Se Bi Se Bi Se Se Bi Se Bi Se Se Bi Se Bi Se Se Bi Se Bi Se Se Bi Se Bi Se Se Bi Se Bi Se Se Bi Se Bi Se Se Bi Se Bi Se Ni O O O Ti Ti O O O Ni Ni O O O Ti Ti O O O Ni Ni O O O Ti Ti O O O Ni Ni O O O Ti Ti O O O Ni Ni O O O Ti Ti O O O Ni Ni O O O Ti Ti O O O Ni Ni O O O Ti Ti O O O Ni Ni O O O Ti Ti O O O Ni Ni O O O Ti Ti O O O Ni Ni O O O Ti Ti O O O Ni Ni O O O Ti Ti O O O Ni Ni O O O Ti Ti O O O Ni", "substrate_atoms": 60, "positions_from_the_learned_potential_A": [[2.08, 3.6, 6.88], [2.08, 1.2, 8.42], [0.01, 2.4, 10.35], [-0.0, 0.0, 12.27], [2.07, 1.2, 13.83], [-0.0, 2.39, 16.58], [-0.0, 0.0, 18.14], [2.07, 1.2, 20.07], [-0.0, 2.39, 22.01], [0.0, 0.0, 23.57], [2.07, 1.2, 26.31], [-0.0, 2.39, 27.87], [8.26, 0.01, 29.85], [2.06, 1.25, 31.72], [-0.01, 2.39, 33.32], [4.16, 0.01, 6.88], [0.01, 4.8, 8.42], [-2.07, 5.99, 10.35], [-2.07, 3.59, 12.27], [0.0, 4.79, 13.83], [-2.07, 5.99, 16.58], [-2.07, 3.59, 18.14], [-0.0, 4.79, 20.07], [-2.07, 5.99, 22.01], [-2.07, 3.59, 23.57], [-0.0, 4.79, 26.31], [-2.07, 5.99, 27.87], [-2.06, 3.61, 29.85], [-0.07, 4.75, 31.72], [-2.08, 5.94, 33.26], [-2.07, 3.6, 6.88], [6.23, 1.2, 8.42], [4.15, 2.4, 10.35], [4.15, 0.0, 12.27], [6.22, 1.2, 13.83], [4.15, 2.39, 16.58], [4.15, 0.0, 18.14], [6.22, 1.2, 20.07], [4.15, 2.39, 22.01], [4.15, 0.0, 23.57], [6.22, 1.2, 26.31], [4.15, 2.39, 27.87], [-0.0, 7.18, 29.84], [6.27, 1.16, 31.71], [4.09, 2.41, 33.27], [0.01, 0.01, 6.88], [4.15, 4.8, 8.42], [2.08, 5.99, 10.35], [2.07, 3.59, 12.27], [4.15, 4.79, 13.83], [2.07, 5.99, 16.58], [2.07, 3.59, 18.14], [4.15, 4.79, 20.07], [2.07, 5.99, 22.01], [2.07, 3.59, 23.57], [4.15, 4.79, 26.31], [2.07, 5.99, 27.87], [2.07, 3.56, 29.85], [4.13, 4.78, 31.75], [2.11, 6.02, 33.27], [-1.39, 4.86, 53.6], [0.18, 0.91, 53.07], [-1.44, 3.09, 53.07], [1.26, 3.4, 53.07], [-0.0, 2.47, 52.16], [5.53, 2.47, 51.69], [1.26, 1.68, 50.77], [6.97, 1.77, 50.77], [0.05, 3.96, 50.77], [-1.39, 4.86, 49.76], [-0.0, 2.47, 49.29], [-2.61, 5.67, 48.29], [-0.08, 5.52, 48.29], [-1.47, 3.4, 48.29], [1.38, 4.86, 47.4], [-1.39, 4.86, 46.86], [-1.54, 6.45, 45.97], [0.07, 4.2, 45.97], [5.61, 3.93, 45.97], [-0.0, 2.47, 44.98], [5.53, 2.47, 44.55], [-1.23, 3.27, 43.57], [1.31, 3.13, 43.56], [-0.09, 1.0, 43.57], [-1.39, 4.86, 42.68], [-0.0, 2.47, 42.13], [-0.16, 4.06, 41.24], [5.6, 4.2, 41.24], [-1.3, 6.33, 41.24], [1.38, 4.86, 40.21], [-1.39, 4.86, 39.73], [0.13, 0.88, 38.76], [-1.44, 3.15, 38.76], [1.31, 3.38, 38.76], [-0.0, 2.47, 37.81], [5.53, 2.46, 37.35], [1.26, 1.67, 36.46], [6.97, 1.78, 36.46], [0.07, 3.96, 36.46], [-1.41, 4.88, 35.75], [2.76, 2.47, 53.6], [0.18, 5.7, 53.07], [2.7, 0.7, 53.07], [5.41, 1.01, 53.07], [4.15, 0.07, 52.16], [1.38, 0.07, 51.69], [1.26, 6.47, 50.77], [-1.32, 6.56, 50.77], [4.2, 1.57, 50.77], [2.76, 2.47, 49.76], [4.14, 0.07, 49.29], [1.54, 3.27, 48.29], [4.07, 3.13, 48.29], [2.68, 1.0, 48.29], [5.53, 2.47, 47.4], [2.76, 2.47, 46.86], [2.61, 4.06, 45.97], [4.22, 1.81, 45.97], [1.46, 1.54, 45.97], [4.14, 0.07, 44.98], [1.38, 0.07, 44.55], [2.92, 0.88, 43.57], [5.45, 0.73, 43.56], [-0.09, 5.79, 43.57], [2.76, 2.47, 42.68], [4.14, 0.07, 42.13], [3.99, 1.66, 41.24], [1.45, 1.81, 41.24], [2.85, 3.93, 41.24], [5.53, 2.47, 40.21], [2.76, 2.48, 39.73], [0.13, 5.66, 38.79], [2.69, 0.76, 38.79], [5.47, 0.99, 38.79], [4.15, 0.07, 37.87], [1.39, 0.08, 37.35], [1.24, 6.46, 36.52], [-1.31, 6.59, 36.52], [4.22, 1.55, 36.52], [2.79, 2.48, 35.74], [6.91, 0.07, 53.6], [4.32, 3.3, 53.07], [2.7, 5.49, 53.07], [-2.89, 5.8, 53.07], [4.15, 4.86, 52.16], [1.38, 4.86, 51.69], [5.41, 4.07, 50.77], [2.83, 4.17, 50.77], [4.2, 6.36, 50.77], [6.91, 0.07, 49.76], [4.14, 4.86, 49.29], [5.68, 0.88, 48.29], [-0.08, 0.73, 48.29], [2.68, 5.79, 48.29], [1.38, 0.07, 47.4], [6.91, 0.07, 46.86], [6.75, 1.66, 45.97], [4.22, 6.6, 45.97], [1.46, 6.33, 45.97], [4.14, 4.86, 44.98], [1.38, 4.86, 44.55], [2.92, 5.67, 43.57], [-2.84, 5.52, 43.56], [4.06, 3.4, 43.57], [6.91, 0.07, 42.68], [4.14, 4.86, 42.13], [3.99, 6.45, 41.24], [1.45, 6.6, 41.24], [6.99, 1.54, 41.24], [1.38, 0.08, 40.21], [6.91, 0.07, 39.74], [4.28, 3.28, 38.77], [2.7, 5.54, 38.77], [-2.84, 5.77, 38.76], [4.14, 4.86, 37.82], [1.37, 4.86, 37.35], [5.37, 4.03, 36.46], [2.81, 4.22, 36.46], [4.26, 6.34, 36.46], [6.91, 0.04, 35.74]], "relaxed_positions_A": [[2.08, 3.6, 6.88], [2.08, 1.2, 8.42], [0.01, 2.4, 10.35], [0.0, 0.0, 12.27], [2.07, 1.2, 13.83], [0.0, 2.39, 16.58], [0.0, 0.0, 18.14], [2.07, 1.2, 20.07], [0.0, 2.39, 22.01], [0.0, 0.0, 23.57], [2.07, 1.2, 26.31], [0.0, 2.39, 27.87], [8.26, 0.02, 29.84], [2.05, 1.23, 31.78], [-0.01, 2.4, 33.36], [4.16, 0.01, 6.88], [0.01, 4.8, 8.42], [-2.07, 5.99, 10.35], [-2.07, 3.59, 12.27], [0.0, 4.79, 13.83], [-2.07, 5.99, 16.58], [-2.07, 3.59, 18.14], [0.0, 4.79, 20.07], [-2.07, 5.99, 22.01], [-2.07, 3.59, 23.57], [0.0, 4.79, 26.31], [-2.07, 5.99, 27.87], [-2.06, 3.62, 29.84], [-0.02, 4.77, 31.78], [-2.06, 5.93, 33.38], [-2.07, 3.6, 6.88], [6.23, 1.2, 8.42], [4.15, 2.4, 10.35], [4.15, 0.0, 12.27], [6.22, 1.2, 13.83], [4.15, 2.39, 16.58], [4.15, 0.0, 18.14], [6.22, 1.2, 20.07], [4.15, 2.39, 22.01], [4.15, 0.0, 23.57], [6.22, 1.2, 26.31], [4.15, 2.39, 27.87], [-0.01, 7.19, 29.83], [6.24, 1.2, 31.77], [4.06, 2.42, 33.38], [0.01, 0.01, 6.88], [4.15, 4.8, 8.42], [2.08, 5.99, 10.35], [2.07, 3.59, 12.27], [4.15, 4.79, 13.83], [2.07, 5.99, 16.58], [2.07, 3.59, 18.14], [4.15, 4.79, 20.07], [2.07, 5.99, 22.01], [2.07, 3.59, 23.57], [4.15, 4.79, 26.31], [2.07, 5.99, 27.87], [2.08, 3.57, 29.84], [4.13, 4.79, 31.82], [2.11, 6.05, 33.39], [-1.38, 4.86, 53.51], [0.18, 0.91, 52.98], [-1.44, 3.09, 52.98], [1.26, 3.4, 52.98], [-0.0, 2.47, 52.07], [5.53, 2.47, 51.6], [1.26, 1.68, 50.69], [6.98, 1.77, 50.68], [0.05, 3.96, 50.68], [-1.38, 4.86, 49.67], [-0.0, 2.47, 49.2], [-2.61, 5.67, 48.2], [-0.07, 5.52, 48.2], [-1.47, 3.4, 48.2], [1.38, 4.86, 47.31], [-1.38, 4.86, 46.77], [-1.54, 6.45, 45.88], [0.07, 4.2, 45.88], [5.61, 3.93, 45.88], [-0.0, 2.47, 44.89], [5.53, 2.47, 44.47], [-1.23, 3.27, 43.48], [1.31, 3.13, 43.48], [-0.09, 1.0, 43.48], [-1.38, 4.86, 42.59], [-0.0, 2.47, 42.04], [-0.16, 4.06, 41.15], [5.6, 4.2, 41.15], [-1.3, 6.33, 41.15], [1.38, 4.86, 40.13], [-1.39, 4.86, 39.74], [0.11, 0.85, 38.71], [-1.45, 3.18, 38.71], [1.34, 3.37, 38.71], [-0.0, 2.47, 37.81], [5.54, 2.46, 37.3], [1.29, 1.69, 36.43], [6.98, 1.74, 36.43], [0.02, 3.97, 36.43], [-1.4, 4.88, 35.71], [2.76, 2.47, 53.51], [0.18, 5.7, 52.98], [2.71, 0.69, 52.98], [5.41, 1.01, 52.98], [4.15, 0.07, 52.07], [1.38, 0.07, 51.6], [1.26, 6.46, 50.69], [-1.32, 6.56, 50.68], [4.2, 1.56, 50.68], [2.76, 2.47, 49.67], [4.14, 0.07, 49.2], [1.54, 3.27, 48.2], [4.07, 3.13, 48.2], [2.68, 1.0, 48.2], [5.53, 2.47, 47.31], [2.76, 2.47, 46.77], [2.61, 4.06, 45.88], [4.22, 1.81, 45.88], [1.46, 1.54, 45.88], [4.15, 0.07, 44.89], [1.38, 0.07, 44.47], [2.92, 0.88, 43.48], [5.46, 0.73, 43.48], [-0.09, 5.79, 43.48], [2.76, 2.47, 42.59], [4.15, 0.07, 42.04], [3.99, 1.66, 41.15], [1.45, 1.81, 41.15], [2.85, 3.93, 41.15], [5.53, 2.47, 40.13], [2.77, 2.47, 39.74], [0.11, 5.63, 38.73], [2.68, 0.79, 38.73], [5.5, 0.98, 38.73], [4.15, 0.07, 37.84], [1.38, 0.08, 37.3], [1.26, 6.47, 36.46], [-1.31, 6.56, 36.46], [4.19, 1.55, 36.47], [2.79, 2.46, 35.71], [6.91, 0.07, 53.51], [4.33, 3.3, 52.98], [2.71, 5.48, 52.98], [-2.89, 5.8, 52.98], [4.15, 4.86, 52.07], [1.38, 4.86, 51.6], [5.41, 4.07, 50.69], [2.83, 4.16, 50.68], [4.2, 6.35, 50.68], [6.91, 0.07, 49.67], [4.14, 4.86, 49.2], [5.68, 0.88, 48.2], [-0.07, 0.73, 48.2], [2.68, 5.79, 48.2], [1.38, 0.07, 47.31], [6.91, 0.07, 46.77], [6.75, 1.66, 45.88], [4.22, 6.6, 45.88], [1.46, 6.33, 45.88], [4.15, 4.86, 44.89], [1.38, 4.86, 44.47], [2.92, 5.67, 43.48], [-2.84, 5.52, 43.48], [4.06, 3.4, 43.48], [6.91, 0.07, 42.59], [4.15, 4.86, 42.04], [3.99, 6.45, 41.15], [1.45, 6.6, 41.15], [6.99, 1.54, 41.15], [1.38, 0.07, 40.13], [6.91, 0.07, 39.74], [4.26, 3.25, 38.7], [2.69, 5.57, 38.7], [-2.81, 5.76, 38.7], [4.14, 4.86, 37.79], [1.37, 4.86, 37.3], [5.41, 4.06, 36.41], [2.81, 4.17, 36.41], [4.21, 6.36, 36.41], [6.9, 0.05, 35.71]], "largest_force_eV_per_A": 0.069}, "notes_on_the_results": {"warnings": ["Over the whole zone, and with spin–orbit coupling, HSE06 leaves Bi₂Se₃ next to no gap, so it has no band edges to line up.", "In the slab of NiTiO₃, the elements' potentials have shifted from the bulk's by amounts that differ by 0.59 eV, and their mean places its edges."], "why_null": "Values of hse06_gap_eV, bare_ionisation_energy_eV, bare_electron_affinity_eV, valence_offset_eV, conduction_offset_eV and alignment that aren't known to be sound are left out."}, "run_times": ["structure search with the learned potential PET-MAD and D3 (180 atoms): 461 s on 16 vCPUs (AMD EPYC).", "r²SCAN+rVV10 potentials and edges of a bulk crystal in our DFT code, 2 runs (5 to 20 atoms): 10 to 50 s each on 16 vCPUs (Intel Xeon).", "HSE06 band edges of a bulk crystal in our DFT code (5 atoms): 9 s on 16 vCPUs (AMD EPYC).", "HSE06 band edges of a bulk crystal in our DFT code (20 atoms): 26 s on 60 vCPUs (Intel Xeon).", "r²SCAN+rVV10 relaxation of a slab in our DFT code, 3 runs (60 to 180 atoms): 35 to 2,534 s each on 16 vCPUs (AMD EPYC).", "r²SCAN+rVV10 single point of a slab in our DFT code (180 atoms): 1,514 s on 60 vCPUs (Intel Xeon).", "r²SCAN+rVV10 single point of a slab in our DFT code, 2 runs (60 to 120 atoms): 38 to 279 s each on 16 vCPUs (AMD EPYC, Intel Xeon).", "HSE06 band edges of Bi₂Se₃, at listed points and over the zone, in our DFT code (5 atoms): 15 s on 16 vCPUs (AMD EPYC).", "HSE06 band edges of Bi₂Se₃ over the zone, without and with spin–orbit coupling, each started from r²SCAN, in our DFT code (5 atoms): 351 s on 16 vCPUs (Intel Xeon).", "HSE06 band edges of NiTiO₃, at listed points and over the zone, in our DFT code (20 atoms): 36 s on 16 vCPUs (AMD EPYC)."]}